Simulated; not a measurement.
{"formula": "Fr2AgBiI6", "space_group": "Fm-3m", "property": "band gap", "method": {"name": "HSE06, without phonons or spin–orbit coupling, but for the values that name the coupling", "program": "dft", "known_error": "In our tests on 56 compounds of Tl, Pb or Bi, HSE06 without spin–orbit coupling missed the measured gap by 0.5 eV on average, and was usually too wide."}, "notes": ["The change that spin–orbit coupling makes to the gap is from HSE06 made self-consistent with it.", "In our tests on 16 gaps under 4 eV, HSE06 with the coupling was 0.2 eV narrower than measured on average, and it can be 1 eV narrower in an ionic crystal.", "The remaining notes are on the crystal's structure and ground state.", "Nearly all the compounds of Fr from which the hull is built are copies of like elements' compounds, so a missing competing phase is likelier than usual."], "values": {"band_gap_eV": 1.39, "gap_type": "indirect", "valence_top_at": "X", "conduction_bottom_at": "L", "least_direct_gap_eV": 2.37, "least_direct_gap_at": "L", "band_gap_with_spin_orbit_eV": 1.11, "least_direct_gap_with_spin_orbit_eV": 1.74}, "structure": {"cell": {"a": 12.039}, "sites": [["Fr", "8c", 0.25, 0.25, 0.25], ["Ag", "4a", 0, 0, 0], ["Bi", "4b", 0.5, 0.5, 0.5], ["I", "24e", 0.246, 0, 0]], "relaxed_in": "r²SCAN+rVV10", "starting_structure": "a guess, made by putting other elements into another crystal's structure, with its cell estimated from like compounds, by learned potentials and a fit to DFT's volumes"}, "ground_state": {"method": "r²SCAN+rVV10", "program": "dft", "energy_above_hull_meV_per_atom": 11, "band_gap_eV": 1.04, "band_gap_with_spin_orbit_eV": 0.82, "magnetic_order": "none"}, "run_times": {"this_property": ["HSE06 single point with band energies (10 atoms, 3×3×3 k-mesh, bands at 3 k-points): 33 s on 32 vCPUs (Intel Xeon).", "HSE06 single point (10 atoms, 2×2×2 k-mesh): 4 s on 16 vCPUs (AMD EPYC).", "HSE06+SOC single point (10 atoms, 2×2×2 k-mesh): 2.2 min on 32 vCPUs (Intel Xeon).", "Together these used 90 vCPU-minutes."]}}